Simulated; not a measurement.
{"property": "nucleation of a metal on a surface: a small cluster, flat against heaped", "metal": "Mo", "atoms": 5, "substrate": "monolayer MoS₂", "series": ["Mo clusters on monolayer MoS₂, by the number of atoms", "Clusters of 5 atoms on monolayer MoS₂, by the metal", "Clusters of 5 Mo atoms, by the substrate"], "slab": "It's one free-standing layer. Its cell has 48 atoms.", "method": "Plane-wave PAW DFT, with a dipole correction, a 2×2 k-mesh and 0.03 eV of Gaussian smearing, from which the energies are extrapolated to none. r²SCAN+rVV10 (cutoff 450 eV) chose the structures. PBEsol (420 eV) and rev-vdW-DF2 (420 eV) relaxed those again wherever they give a value, with no wider search. Each of these has its own lattice constant. In the DFT code each final energy had a search for lower electronic states with collinear spins, which doesn't try every magnetic order. There is no spin–orbit, zero-point or thermal term, and no vibrations were calculated. The free atom is in each method's lowest state, which needn't be the real atom's.", "search": "The learned potentials PET-MAD-S v1.6.0 and PET-OMat-S v1.0.0 (with D3) and a third one relaxed 470 random, grown and altered starts, and any that split or came within 4.3 Å of its periodic image was dropped. r²SCAN+rVV10 at 450 eV on a 1×1 k-mesh shifted off Γ began to relax 23 of their low structures, and went on with 9, of which 5 had the full settings. A potential also chose some of the relaxations' steps, but every structure here ends on DFT's own forces (at most 0.06 eV/Å, or 0.08 in the other relaxed methods).", "definitions": "A cluster is heaped if an atom sits on top of others, or stands over 1.2 Å above one and clearly further from the slab, so an upright one counts. Any other is called flat, and can be tilted, puckered or even three-dimensional. Either may be a saddle. One under which a bond of the slab has parted counts apart, as reacted. Reactions, alloying and defects weren't searched for. But for their difference, the energies are of the lower of flat and heaped, and a positive binding is a gain.", "known_errors": "This method missed our own marks against measurements. In r²SCAN+rVV10, dimers' binding on metals had a median error of 47% (0.09 eV; always guessing the measured median gives 34%), too strong in 6 of 14, with the right sign in 10 of 11 changes over 0.1 eV. Lone atoms' binding, nearly all on metals, had a median error of 26% (0.53 eV; always guessing the measured median gives 15%), too strong in 21 of 26, with the right sign in 48 of 62 changes over 0.1 eV. Whether the flat cluster of six is the lower gave the observed wetting in 50 of 59 pairs, and wrongly said 'wets' in 9 and 'does not wet' in 0, while guessing that metals alone are wetted gets 50. No nitride, silica or passivated face was among these. A search of twice the effort from another seed, on 25 random pairs of this sort, ended over 0.1 eV lower for 8 of 129 structures and as much higher for 1 (by at most 1.2 eV, or 11% of that one's binding against free atoms). It found 6 forms that the first hadn't, and missed 3. With a denser mesh (and a metal one layer thicker) or a wider sheet, the binding per atom of 12 clusters of four against free atoms moved by at most 0.09 eV (2%). Heaped less flat moved by at most 0.11 eV (10% of its mean size), but for one case whose new search missed the lowest heap, by 2.0 eV.", "doubts": ["Some of these results are doubtful; see the notes after them."], "note": "Its flat form's atoms differ in height by 1.1 Å, so that form isn't a level layer.", "energies_eV": {"heaped less flat, for the whole cluster (positive if flat is lower)": {"r²SCAN+rVV10": -1.64, "PBEsol": -1.69, "rev-vdW-DF2": -1.67}, "binding per atom, against lone adatoms": {"r²SCAN+rVV10": 2.04}, "binding of the last atom, against a lone adatom": {"r²SCAN+rVV10": 2.93}, "energy per atom over the bulk metal": {"r²SCAN+rVV10": 2.79, "PBEsol": 2.71, "rev-vdW-DF2": 2.65}, "binding per atom, against free atoms": {"r²SCAN+rVV10": 3.19, "PBEsol": 4.41, "rev-vdW-DF2": 4.11}, "binding against two clusters, of 3 and 2 atoms": {"r²SCAN+rVV10": 4.17, "PBEsol": 4.63, "rev-vdW-DF2": 4.14}}, "agreement_on_the_sign": {"heaped less flat, for the whole cluster (positive if flat is lower)": "all 3 methods agree", "binding per atom, against lone adatoms": "all 3 methods agree"}, "reacted_over_the_lowest_intact_in_r²SCAN+rVV10_eV": -0.86, "structures_in_r²SCAN+rVV10": {"surface_cell_ang": [[12.69, 0.0], [6.34, 10.99]], "flat": {"shape": "three-dimensional", "raised_atoms": 0, "distances_between_neighbours_ang": [2.24, 2.26, 2.4, 2.56, 2.6, 2.71, 2.89], "each_atom's_nearest_in_the_slab_ang": ["S 2.41", "S 2.26, S 2.29, S 2.40", "S 2.51", "S 2.37", "S 2.28, S 2.42"], "heights_over_the_clean_slab's_highest_atom_but_H_ang": [2.44, 1.38, 2.27, 2.18, 1.54], "largest_move_of_a_slab_atom_but_H_ang": 0.25, "bader_charge_e": 2.12, "atoms'_Hirshfeld_moments_muB": [-0.7, -0.3, 1.2, 0.8, -0.9], "moment_of_the_cell_muB": 0.0, "highest_filled_and_lowest_empty_level_on_the_mesh_from_the_vacuum_eV": [-4.21, -3.82], "binding_within_the_cluster_lifted_off_and_frozen_eV": 8.72, "binding_of_that_frozen_cluster_to_the_slab_eV": 5.62, "distance_to_its_periodic_image_ang": 8.3, "atoms_from_its_middle_ang": ["Mo -1.36 -0.34 0.48", "Mo -1.88 1.94 -0.58", "Mo 0.49 -1.85 0.31", "Mo 0.43 1.03 0.22", "Mo 2.32 -0.79 -0.42"], "nearest_slab_atoms_ang": ["S -2.09 0.04 -1.79", "S 1.04 0.32 -1.95", "S -0.33 3.00 -1.90", "S -3.58 2.96 -1.94", "S 2.78 -2.63 -1.93", "S -0.35 -2.56 -1.95", "S 4.33 0.18 -1.92", "Mo -1.95 2.06 -3.52", "Mo 2.74 -0.74 -3.52"]}, "heaped": {"shape": "three-dimensional", "raised_atoms": 2, "distances_between_neighbours_ang": [2.24, 2.27, 2.42, 2.66, 2.66, 2.66, 2.9, 2.9], "each_atom's_nearest_in_the_slab_ang": ["S 2.31, S 2.60, S 2.61", "S 3.89", "S 2.28, S 2.46, S 2.55", "S 2.28, S 2.45, S 2.54", "S 3.86"], "heights_over_the_clean_slab's_highest_atom_but_H_ang": [1.67, 3.74, 1.56, 1.55, 3.38], "largest_move_of_a_slab_atom_but_H_ang": 0.11, "bader_charge_e": 1.72, "atoms'_Hirshfeld_moments_muB": [0.6, -0.1, 0.5, 0.5, -0.1], "moment_of_the_cell_muB": 2.0, "highest_filled_and_lowest_empty_level_on_the_mesh_from_the_vacuum_eV": [-3.87, -3.43], "binding_within_the_cluster_lifted_off_and_frozen_eV": 10.14, "binding_of_that_frozen_cluster_to_the_slab_eV": 5.84, "distance_to_its_periodic_image_ang": 10.0, "atoms_from_its_middle_ang": ["Mo 0.00 1.74 -0.71", "Mo -0.01 0.80 1.36", "Mo 1.33 -0.56 -0.82", "Mo -1.33 -0.56 -0.83", "Mo 0.00 -1.41 1.00"], "nearest_slab_atoms_ang": ["S 0.01 0.26 -2.49", "S -1.59 -2.48 -2.34", "S 1.60 -2.48 -2.34", "S -3.19 0.27 -2.34", "S 3.20 0.27 -2.34", "S -1.58 2.99 -2.36", "S 1.58 2.99 -2.36", "Mo -1.62 -0.65 -4.00", "Mo 1.63 -0.65 -4.00", "Mo 0.00 2.12 -4.01"]}, "reacted": {"shape": "three-dimensional", "distances_between_neighbours_ang": [2.26, 2.35, 2.4, 2.62, 2.68, 2.75, 2.83, 2.98, 3.1], "each_atom's_nearest_in_the_slab_ang": ["S 2.43, S 2.48, S 2.62", "S 2.43", "S 2.32, S 2.33, S 2.64", "S 2.33", "S 2.39, S 2.43, S 2.46"], "heights_over_the_clean_slab's_highest_atom_but_H_ang": [0.89, 3.16, 1.44, 1.89, 1.43], "slab_bonds_parted": {"Mo–S": 3}, "largest_move_of_a_slab_atom_but_H_ang": 3.03, "bader_charge_e": 2.81, "atoms'_Hirshfeld_moments_muB": [0.1, -0.5, 0.1, 1.9, 0.2], "moment_of_the_cell_muB": 2.0, "highest_filled_and_lowest_empty_level_on_the_mesh_from_the_vacuum_eV": [-4.42, -4.01], "distance_to_its_periodic_image_ang": 8.8, "atoms_from_its_middle_ang": ["Mo 1.23 -0.49 -0.87", "Mo 0.14 0.23 1.40", "Mo -1.46 0.16 -0.32", "Mo 0.24 2.27 0.13", "Mo -0.16 -2.18 -0.33"], "nearest_slab_atoms_ang": ["S -0.14 1.23 -1.91", "S -2.00 -1.61 -1.73", "S 1.62 -1.70 1.25", "S -0.20 -4.19 -1.76", "S 2.93 1.21 -1.93", "S -3.39 1.23 -1.78", "S 1.36 3.98 -1.82", "Mo 1.33 0.38 -3.56", "Mo -0.16 -2.32 -3.31", "Mo -1.83 0.31 -3.42", "S -1.80 4.00 -1.79"]}}, "lone_adatom": {"binding_against_the_free_atom_eV": {"r²SCAN+rVV10": 1.16}, "in_r²SCAN+rVV10": {"each_atom's_nearest_in_the_slab_ang": ["S 2.27, S 2.36, S 2.36"], "heights_over_the_clean_slab's_highest_atom_but_H_ang": [1.3], "largest_move_of_a_slab_atom_but_H_ang": 0.42, "bader_charge_e": 0.91, "atoms'_Hirshfeld_moments_muB": [2.9], "moment_of_the_cell_muB": 4.0, "highest_filled_and_lowest_empty_level_on_the_mesh_from_the_vacuum_eV": [-4.47, -3.86]}}, "free_atom's_unpaired_electrons": {"r²SCAN+rVV10": 6.0, "PBEsol": 6.0, "rev-vdW-DF2": 6.0, "HSE06+D3(BJ)": 6.0}, "bulk_metal_cohesive_energy_eV": {"r²SCAN+rVV10": 5.99, "PBEsol": 7.12, "rev-vdW-DF2": 6.76}, "clean_slab_in_r²SCAN+rVV10": {"band_edges_from_the_vacuum_on_a_3x3_mesh_through_Gamma_eV": [-6.16, -4.39]}, "other_runs": "Those of the lone adatom, the clean slab and the other references are in this pair's record of two atoms, and each smaller cluster's in its own.", "notes_on_the_results": {"doubts": ["With 2, 4 and 5 Mo a reacted structure lies lower in r²SCAN+rVV10, so the intact ones that the energies use are only metastable."]}, "run_times": ["relaxations with a learned potential, and not DFT, 5 runs (53 atoms): 1 to 31 s each on one shared H100.", "search for a cluster's structures on the learned potential PET-MAD-S v1.6.0 (53 atoms): 417 s on 8 vCPUs (AMD EPYC).", "search for a cluster's structures on the learned potential PET-OMat-S v1.0.0 (53 atoms): 203 s on 8 vCPUs (Intel Xeon).", "r²SCAN+rVV10 points of a first look at a cluster, in the DFT code, 12 runs (53 atoms): 207 to 518 s each on 8 vCPUs (AMD EPYC).", "r²SCAN+rVV10 points of a first look at a cluster (first steps chosen on PET-MAD-S v1.6.0, corrected to them), in the DFT code, 4 runs (53 atoms): 185 to 794 s each on 8 vCPUs (AMD EPYC).", "r²SCAN+rVV10 points of a first look at a cluster (first steps chosen on PET-OMat-S v1.0.0, corrected to them), in the DFT code, 7 runs (53 atoms): 191 to 390 s each on 8 vCPUs (AMD EPYC).", "r²SCAN+rVV10 points that relax a cluster, in the DFT code, 5 runs (53 atoms): 210 to 1,255 s each on 8 vCPUs (AMD EPYC, Intel Xeon).", "r²SCAN+rVV10 points that relax a cluster (first steps chosen on PET-MAD-S v1.6.0, corrected to them), in the DFT code, 2 runs (53 atoms): 65 to 376 s each on 8 vCPUs (AMD EPYC).", "r²SCAN+rVV10 points that relax a cluster (first steps chosen on PET-OMat-S v1.0.0, corrected to them), in the DFT code, 2 runs (53 atoms): 281 to 704 s each on 8 vCPUs (AMD EPYC).", "r²SCAN+rVV10 points that relax a cluster, with the search for lower states, in the DFT code, 3 runs (53 atoms): 425 to 2,091 s each on 16 vCPUs (AMD EPYC).", "r²SCAN+rVV10 points that relax a cluster, with the search for lower states (first steps chosen on PET-OMat-S v1.0.0, corrected to them), in the DFT code, 2 runs (53 atoms): 456 to 593 s each on 16 vCPUs (AMD EPYC).", "PBEsol points that relax a cluster, with the search for lower states, in the DFT code (53 atoms): 215 s on 16 vCPUs (AMD EPYC).", "rev-vdW-DF2 points that relax a cluster, with the search for lower states, in the DFT code (53 atoms): 245 s on 16 vCPUs (AMD EPYC).", "r²SCAN+rVV10 single points of a cluster lifted off its slab, with the search for lower states, in the DFT code, 2 runs (5 atoms): 206 to 416 s each on 8 vCPUs (AMD EPYC).", "PBEsol points that relax a cluster, with the search for lower states (first steps chosen on PET-OMat-S v1.0.0, corrected to them), in the DFT code (53 atoms): 330 s on 16 vCPUs (AMD EPYC).", "rev-vdW-DF2 points that relax a cluster, with the search for lower states (first steps chosen on PET-OMat-S v1.0.0, corrected to them), in the DFT code (53 atoms): 360 s on 16 vCPUs (AMD EPYC)."]}